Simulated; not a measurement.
{"formula": "Ra2ThO4", "space_group": "Pbam", "property": "Bader charges", "method": {"name": "r²SCAN, with Bader's analysis of the density", "program": "our DFT code", "known_error": "In our tests on over 100 crystals, our DFT code's and VASP's mean charges of an element differed by 0.01 e in the median, and by about 0.3 e at most, in perchlorates, where our DFT code's match a calculation with all the electrons."}, "notes": ["A Bader charge is not an oxidation state: in a salt it's usually smaller, and in an alloy it also counts how the atoms share the space.", "Our own script averages the atoms' charges, and gives any maximum of the density on a bond between two like atoms of a non-metal or metalloid to those atoms.", "The values leave out spin–orbit coupling.", "The remaining notes are on the crystal's structure and ground state.", "Nearly all the compounds of Ra from which the hull is built are copies of like elements' compounds, so a missing competing phase is likelier than usual.", "The gap in r²SCAN is typically 20 to 30% too narrow, by our tests.", "With spin–orbit coupling a gap in r²SCAN is usually too narrow, so it needn't be nearer the real one than the gap without."], "structure": {"cell": {"a": 6.662, "b": 11.376, "c": 3.789}, "sites": [["Ra", "4g", 0.0545, 0.3223, 0], ["Th", "2b", 0, 0, 0.5], ["O", "4g", 0.2084, 0.043, 0], ["O", "4h", 0.1372, 0.8164, 0.5]], "relaxed_in": "r²SCAN", "starting_structure": "a guess, made by putting other elements into another crystal's structure, with its cell estimated from like compounds, by learned potentials and a fit to DFT's volumes"}, "values": {"mean_charges_e": {"Ra": 1.56, "Th": 2.66, "O": -1.45}, "mean_basin_volumes_Å3": {"Ra": 28.1, "Th": 19.2, "O": 17.0}}, "ground_state": {"method": "r²SCAN", "program": "our DFT code", "energy_above_hull_meV_per_atom": 2, "magnetic_order": "none"}, "run_times": {"this_property": ["Our DFT code, r²SCAN single point with Bader charges (14 atoms, 144 k-points): 50 s on 4 vCPUs (Intel Xeon)."]}}